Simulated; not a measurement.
{"material": "amorphous Si₃₉Y₃₄Al₂₇ oxynitride with 39% N", "family": "silicate, aluminate and oxynitride glasses", "design": {"Al": 27, "Mg": 0, "Sr": 0, "La": 0, "Y": 34, "Sc": 0, "Ta": 0, "Ti": 0, "nitrogen": 39}, "nominal_atomic_percent": {"Si": 16.13, "Y": 14.06, "Al": 11.16, "O": 35.78, "N": 22.87}, "method": "One small cell of this glass, which a learned potential quenched from the melt. r²SCAN in the DFT code relaxed the atoms without spin, in a cell whose volume the potential had set, and HSE06 was run on the result. A gap lies between a cell's highest filled and lowest empty levels at Γ, so tail and defect states count. The formation energy is from the elements' crystals and O₂ and N₂ molecules, with no correction. The quench is many orders of magnitude faster than any real melt's, and the glass has no hydrogen or pores, so a deposited film may be denser or lighter. This composition may crystallise, unmix or lose nitrogen when it is really melted.", "check_against_measurements": "None of these values has been checked against measurements.", "atoms_in_the_cell": {"Al": 9, "N": 18, "O": 29, "Si": 13, "Y": 11}, "shows_crystalline_order": false, "formation_energy_ev_per_atom": -2.501, "r2scan_gap_ev": 3.258, "hse06_gap_ev": 4.1, "relaxation": {"converged": true, "steps": 8, "energy_change_ev": -0.134, "largest_force_left_ev_per_angstrom": 0.034}, "structure_from_the_learned_potential": {"cubic_cell_side_angstrom": 10.032, "positions_angstrom": {"Al": [[1.063, 7.289, 6.168], [5.148, 2.745, 3.847], [8.326, 3.304, 6.538], [4.521, 3.646, 9.835], [3.941, 8.222, 7.108], [7.432, 8.455, 3.355], [6.673, 8.257, 6.657], [9.022, 5.032, 0.82], [8.895, 6.721, 8.258]], "N": [[2.504, 5.829, 3.182], [5.685, 1.54, 5.236], [0.057, 6.688, 4.615], [1.445, 1.161, 8.239], [7.123, 6.757, 4.082], [0.939, 9.144, 6.177], [3.535, 6.635, 0.484], [6.208, 9.782, 2.766], [5.109, 5.319, 2.626], [3.552, 1.965, 3.359], [7.069, 2.995, 7.832], [4.138, 2.003, 9.086], [8.866, 3.22, 0.351], [0.194, 6.394, 1.45], [8.071, 5.423, 9.244], [8.011, 7.04, 6.663], [1.913, 1.385, 0.947], [6.534, 7.377, 1.529]], "O": [[8.961, 8.527, 2.481], [4.532, 4.089, 4.957], [4.374, 4.811, 8.404], [7.198, 0.847, 0.432], [6.16, 4.011, 0.153], [1.823, 3.455, 8.943], [0.559, 6.506, 7.724], [5.485, 8.051, 8.1], [7.827, 9.493, 4.809], [3.344, 4.089, 1.028], [2.467, 3.017, 6.409], [8.657, 7.888, 9.641], [8.376, 1.878, 5.405], [2.622, 8.64, 8.456], [7.886, 5.014, 2.223], [6.484, 2.461, 2.672], [4.216, 8.167, 2.902], [0.533, 9.086, 0.636], [2.906, 6.872, 6.393], [4.718, 9.293, 0.537], [2.108, 9.729, 3.075], [5.153, 8.212, 5.654], [3.473, 9.963, 6.615], [8.23, 4.579, 5.277], [0.907, 1.853, 3.596], [9.981, 3.334, 7.017], [0.379, 4.391, 3.223], [6.983, 10.007, 7.062], [8.65, 1.103, 2.483]], "Si": [[1.949, 9.768, 7.361], [9.499, 7.919, 1.023], [5.401, 8.598, 1.842], [6.64, 6.006, 2.586], [7.145, 0.789, 5.609], [0.769, 5.982, 3.109], [2.493, 1.914, 9.508], [8.397, 6.253, 5.178], [7.05, 1.038, 2.052], [1.317, 2.739, 7.502], [3.599, 5.533, 1.804], [2.177, 1.312, 2.616], [7.577, 3.747, 9.306]], "Y": [[4.824, 3.075, 6.91], [8.669, 3.171, 3.354], [4.394, 6.35, 4.525], [2.23, 3.614, 4.291], [0.051, 9.812, 4.187], [4.168, 9.952, 4.398], [5.742, 0.383, 8.956], [2.393, 5.746, 8.808], [2.624, 8.645, 0.968], [9.583, 1.14, 0.316], [5.882, 6.382, 9.584]]}}, "structure_relaxed_by_dft": {"cubic_cell_side_angstrom": 10.032, "positions_angstrom": {"Al": [[1.046, 7.291, 6.185], [5.139, 2.85, 3.787], [8.373, 3.267, 6.517], [4.553, 3.634, 9.842], [3.941, 8.237, 7.089], [7.416, 8.427, 3.382], [6.682, 8.277, 6.62], [9.023, 5.045, 0.835], [8.913, 6.734, 8.274]], "N": [[2.5, 5.818, 3.183], [5.699, 1.59, 5.197], [0.037, 6.653, 4.633], [1.444, 1.151, 8.246], [7.072, 6.73, 4.09], [0.905, 9.148, 6.193], [3.553, 6.661, 0.52], [6.203, 9.741, 2.772], [5.099, 5.221, 2.637], [3.525, 2.05, 3.34], [7.14, 2.992, 7.839], [4.135, 2.004, 9.098], [8.901, 3.226, 0.391], [0.18, 6.403, 1.465], [8.104, 5.415, 9.25], [7.99, 7.014, 6.68], [1.866, 1.423, 0.948], [6.491, 7.327, 1.524]], "O": [[8.929, 8.497, 2.499], [4.515, 4.125, 4.996], [4.396, 4.82, 8.412], [7.173, 0.834, 0.438], [6.191, 4.01, 0.138], [1.81, 3.45, 8.914], [0.576, 6.51, 7.752], [5.479, 8.076, 8.092], [7.793, 9.449, 4.847], [3.304, 4.135, 0.938], [2.552, 2.951, 6.428], [8.668, 7.918, 9.647], [8.415, 1.825, 5.392], [2.628, 8.641, 8.456], [7.881, 5.005, 2.235], [6.494, 2.441, 2.654], [4.196, 8.17, 2.904], [0.532, 9.102, 0.697], [2.896, 6.909, 6.347], [4.716, 9.326, 0.563], [2.126, 9.782, 3.071], [5.155, 8.233, 5.644], [3.454, 9.956, 6.607], [8.221, 4.546, 5.258], [0.889, 1.876, 3.592], [0.029, 3.332, 6.899], [0.388, 4.377, 3.216], [6.94, 0.001, 7.056], [8.646, 1.062, 2.484]], "Si": [[1.944, 9.757, 7.37], [9.495, 7.932, 1.04], [5.387, 8.565, 1.838], [6.614, 5.969, 2.581], [7.135, 0.792, 5.596], [0.757, 5.972, 3.118], [2.483, 1.939, 9.523], [8.362, 6.231, 5.185], [7.044, 1.005, 2.064], [1.354, 2.718, 7.483], [3.6, 5.521, 1.811], [2.159, 1.356, 2.611], [7.616, 3.742, 9.319]], "Y": [[4.876, 3.092, 6.897], [8.686, 3.151, 3.292], [4.397, 6.386, 4.522], [2.22, 3.637, 4.355], [0.028, 9.845, 4.219], [4.193, 10.006, 4.372], [5.718, 0.364, 8.967], [2.402, 5.711, 8.898], [2.625, 8.66, 0.966], [9.579, 1.132, 0.287], [5.917, 6.364, 9.536]]}}, "run_times": ["a learned potential's quench at 7 K/ps in LAMMPS, 4 melts to a run, 4 runs (399 atoms): 3,060 to 6,453 s each on 4 vCPUs (AMD EPYC).", "a learned potential's quench of 6 small cells in LAMMPS (80 atoms): 383 s on 4 vCPUs (AMD EPYC).", "r²SCAN relaxation, 6 runs (80 to 82 atoms): 34 to 59 s each on 16 vCPUs (Intel Xeon).", "r²SCAN single point, 6 runs (80 to 82 atoms): 6 to 14 s each on 16 vCPUs (AMD EPYC, Intel Xeon).", "HSE06 single point, 6 runs (80 to 82 atoms): 20 to 33 s each on 16 vCPUs (Intel Xeon)."]}